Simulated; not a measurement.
{"subject": "Segregation of In to the Σ11 (113)[1-10] symmetric tilt boundary of Cu (fcc)", "series": ["Guests at the Σ11 (113)[1-10] symmetric tilt boundary of Cu (fcc), in which the guest changes", "In at the grain boundaries of Cu (fcc), in which the boundary changes", "In at the Σ11 (113)[1-10] symmetric tilt boundary of fcc metals, in which the host changes"], "method": "Plane-wave PAW r²SCAN, at a cutoff of 450 eV, with no spin–orbit coupling, zero-point energy or entropy. The periodic cell has 176 sites and one guest for every 0.85 nm² of the boundary, 9.8 Å from its images. Its size is fixed, and its second boundary, whose atoms are held, is 12.0 Å away. The learned potential PET-MAD proposed forms at the boundary from 19 starts. r²SCAN relaxed 4 of those forms, mostly the likeliest to be lowest. The perfect crystal, in a cell of 108 sites, was searched likewise. The starts had the guest both on sites and in holes, and an atom that it replaces goes to the perfect crystal. A guest beside a vacancy wasn't tried, and a large one may lie lower there. Relaxations ran to 0.015 eV/Å, looser than the program's default, on 4 k-points with a Gaussian smearing of 0.25 eV. Each energy is a single point on 30 k-points, at a smearing of 0.15 eV, with a search for lower electronic states, extrapolated to no smearing. In those the program solves a few k-points and interpolates to the rest, which isn't its default, and the search's trials take a coarser mesh. The other cells' meshes are about as dense. The other methods are such single points on r²SCAN's lowest structures, scaled to their own volume of Cu: PBEsol (360 eV, lengths × 0.9964) and RPBE (360 eV, lengths × 1.0269). Neighbours are an element's atoms up to 1.25 times as far as its nearest. A segregation energy is a form's energy less that of the guest's lowest form in the perfect crystal, so a negative one means that the boundary binds it. Whether the guest would dissolve or precipitate isn't tested.", "known_errors": "In our tests on 14 cases in metals, twice the area moved the lowest segregation energy by 0.04 eV on average (6% of the mean size, and at most 0.20 eV), and the change in the work of separation by 0.05 eV on average (5% of the mean size, and at most 0.39 eV). Harder searches on other potentials found a form over 0.05 eV lower, in the bulk or at the boundary, in none of 40 random cases, and on the faces in 1 of 40.", "lab_check": "This sort missed its lab check, of segregation energies in metals. Differences between guests' enthalpies in one metal were off by 0.43 eV, or 139% of their measured size. The median of three of our higher-energy boundaries stood for a polycrystal. Ours is the lowest site's energy at 0 K, while a measurement is made hot, and averages over many sites.", "clean_boundary": {"method": "r²SCAN", "crystal": "fcc", "sigma": 11, "disorientation_deg": 50.48, "energy_J_m2": 0.348, "excess_volume_A": 0.14, "work_of_separation_J_m2": 3.36, "roomiest_hole_radius_A": 1.92, "roomiest_hole_radius_in_the_bulk_A": 1.79, "repeat_in_coincidence_cells": 1, "found_by": "A search of 2,376 trials on interatomic potentials, ranked by the learned PET-MAD, varied the grains' slide, the boundary's number of atoms and its repeat, at the crystal's composition. r²SCAN relaxed the lowest candidates, and this is the lowest of those that ended soundly, or the simplest that ties with it."}, "in_the_perfect_crystal": [{"form": "in place of Cu", "r²SCAN": {"site_without_the_guest": {"neighbours": "12 Cu at a mean 2.53 Å", "Voronoi_volume_A3": 11.4}, "guest_to_neighbours_A": {"Cu": [2.61, 2.62, 2.62, 2.62, 2.62, 2.62, 2.62, 2.62, 2.62, 2.62, 2.62, 2.62]}, "guest_Voronoi_volume_A3": 12.6, "largest_move_of_the_host_A": 0.09, "guest_Bader_charge_e": 0.42}}], "at_the_boundary": [{"form": "in place of Cu, on the plane (the roomiest site)", "such_places_per_nm2": 9.43, "r²SCAN": {"site_without_the_guest": {"neighbours": "12 Cu at a mean 2.57 Å", "Voronoi_volume_A3": 12.1}, "guest_to_neighbours_A": {"Cu": [2.61, 2.62, 2.63, 2.63, 2.65, 2.65, 2.65, 2.65, 2.69, 2.69, 2.69, 2.7]}, "guest_Voronoi_volume_A3": 13.4, "largest_move_of_the_host_A": 0.12, "guest_Bader_charge_e": 0.42, "segregation_energy_eV": -0.38}}, {"form": "in place of Cu, 1.2 Å from the plane", "such_places_per_nm2": 18.87, "r²SCAN": {"site_without_the_guest": {"neighbours": "11 Cu at a mean 2.52 Å", "Voronoi_volume_A3": 11.8}, "guest_to_neighbours_A": {"Cu": [2.49, 2.61, 2.61, 2.62, 2.63, 2.63, 2.64, 2.64, 2.64, 2.67, 2.68]}, "guest_Voronoi_volume_A3": 13.3, "largest_move_of_the_host_A": 0.18, "guest_Bader_charge_e": 0.42, "segregation_energy_eV": -0.21}}, {"form": "in place of Cu, 2.2 Å from the plane", "such_places_per_nm2": 18.87, "r²SCAN": {"site_without_the_guest": {"neighbours": "12 Cu at a mean 2.53 Å", "Voronoi_volume_A3": 11.5}, "guest_to_neighbours_A": {"Cu": [2.59, 2.61, 2.61, 2.61, 2.61, 2.64, 2.64, 2.64, 2.64, 2.64, 2.64, 2.65]}, "guest_Voronoi_volume_A3": 12.8, "largest_move_of_the_host_A": 0.13, "guest_Bader_charge_e": 0.41, "segregation_energy_eV": -0.1}}, {"form": "in place of Cu, 3.3 Å from the plane (the tightest site)", "such_places_per_nm2": 18.87, "r²SCAN": {"site_without_the_guest": {"neighbours": "12 Cu at a mean 2.52 Å", "Voronoi_volume_A3": 11.4}, "guest_to_neighbours_A": {"Cu": [2.6, 2.6, 2.6, 2.61, 2.61, 2.62, 2.62, 2.62, 2.62, 2.63, 2.63, 2.64]}, "guest_Voronoi_volume_A3": 12.7, "largest_move_of_the_host_A": 0.12, "guest_Bader_charge_e": 0.42, "segregation_energy_eV": 0.01}}], "lowest_form": {"segregation_energy_eV": {"r²SCAN": -0.38, "PBEsol": -0.39, "RPBE": -0.31}, "agreement": "The methods agree on the sign. In r²SCAN, PBEsol and RPBE the boundary binds the guest. They span 0.08 eV, or 21% of the largest."}, "cohesion": {"method": "The cell is parted at the weakest cut that was found for the clean boundary (others may be as weak) by 13 Å of vacuum, with a dipole correction, and relaxed. The change in the work of separation is the guest's energy on the faces less that in its lowest form at the boundary (Rice and Wang's measure), so a positive one strengthens it and a negative one embrittles it. This is ideal brittle parting, with no plasticity, and it matters only as far as the guest gathers there. r²SCAN relaxed 3 of the potential's forms on the faces.", "lab_check": "This sort passed its lab check, of the sign of a guest's effect on cohesion in metals. Most of those measurements are loose, and the size of the change is unchecked.", "with_the_guest_in_its_lowest_form_on_or_just_under_either_face": {"form": "in place of Cu, 0.5 Å beyond the outermost plane of a face", "r²SCAN": {"site_without_the_guest": {"neighbours": "7 Cu at a mean 2.48 Å"}, "guest_off_that_site_A": 0.47, "guest_to_neighbours_A": {"Cu": [2.63, 2.63, 2.7, 2.72, 2.73, 2.85, 2.85]}, "largest_move_of_the_host_A": 0.1, "guest_Bader_charge_e": 0.32, "change_in_work_function_eV": -0.03, "segregation_energy_eV": -1.31}, "change_in_work_of_separation_eV_per_guest": {"r²SCAN": -0.93, "PBEsol": -0.9, "RPBE": -0.76}, "at_this_coverage": {"r²SCAN": {"J_m2": -0.18, "percent_of_the_clean_work": -5.2}}, "agreement": "The methods agree on the sign. In r²SCAN, PBEsol and RPBE it lowers the work of separation of the boundary. They span 0.17 eV, or 18% of the largest."}, "with_the_guest_left_where_that_cut_finds_it": "the same form"}, "structure": {"about": "The lowest form at the boundary, relaxed in r²SCAN, in Å, from the guest outwards. The boundary is normal to z.", "cell": [[5.057, -8.386, 0.0], [5.057, 8.386, 0.0], [0.0, 0.0, 24.006]], "atoms": "In 0.00 0.00 0.00; Cu -2.61 0.06 0.00; Cu 2.62 0.06 0.00; Cu 0.01 -2.32 1.24; Cu 0.00 -2.32 -1.24; Cu 1.29 -0.31 -2.29; Cu 1.30 -0.31 2.28; Cu -1.30 -0.31 2.29; Cu -1.30 -0.31 -2.28; Cu 1.30 2.02 -1.22; Cu 1.30 2.02 1.22; Cu -1.30 2.02 1.22; Cu -1.31 2.02 -1.22; Cu -2.52 -2.22 1.20; Cu 2.53 -2.22 -1.20; Cu -2.53 -2.22 -1.20; Cu 2.53 -2.22 1.20; Cu 0.00 1.61 3.33; Cu -0.01 1.61 -3.34; Cu -1.27 -4.17 0.00; Cu 1.27 -4.17 0.00; Cu 3.80 -0.30 -2.23; Cu -3.80 -0.30 2.23; Cu 3.80 -0.30 2.23; Cu -3.81 -0.30 -2.23; Cu -1.27 -2.60 3.36; Cu 1.27 -2.60 3.36; Cu 1.26 -2.60 -3.36; Cu -1.27 -2.60 -3.36; Cu -1.26 4.27 0.00; Cu 3.80 1.97 -1.21; Cu 1.27 4.27 0.00; Cu -3.80 1.97 1.20; Cu 3.81 1.97 1.20; Cu -3.81 1.97 -1.20; Cu 0.00 -0.68 4.41; Cu -0.01 -0.68 -4.41; Cu 0.00 3.91 2.21; Cu 0.00 3.91 -2.21; Cu 2.53 1.61 -3.35; Cu 2.54 1.61 3.35; Cu -2.54 1.61 3.35; Cu -2.54 1.61 -3.35; Cu 0.00 -4.52 2.24; Cu 0.00 -4.52 -2.24; Cu 2.53 -0.68 4.41; Cu 2.53 -0.68 -4.41; Cu -2.54 -0.68 4.41; Cu -2.55 -0.68 -4.41; Cu 2.54 3.91 -2.22; Cu -2.54 3.91 2.22; Cu 2.54 3.91 2.22; Cu -2.54 3.91 -2.22; Cu 1.26 1.22 5.48; Cu 1.25 1.22 -5.48; Cu 1.26 3.52 4.38; Cu 1.26 3.52 -4.38; Cu -1.27 1.22 5.48; Cu -1.27 3.52 4.38; Cu -1.28 1.22 -5.48; Cu -1.27 3.52 -4.38; Cu -0.01 -2.97 5.50; Cu -0.01 -2.98 -5.50; Cu 0.01 6.18 1.20; Cu 0.00 6.18 -1.20; Cu 1.26 -4.87 4.40; Cu 1.26 -4.87 -4.40; Cu -1.27 -4.87 4.40; Cu -1.27 -4.87 -4.40; Cu 2.52 -2.97 5.49; Cu 2.52 -2.97 -5.49; Cu -2.54 -2.97 5.49; Cu -2.54 -2.97 -5.49; Cu 1.25 -1.07 6.55; Cu 1.25 -1.07 -6.55; Cu -1.28 -1.07 6.55; Cu -1.28 -1.07 -6.55; Cu 3.78 1.22 -5.50; Cu 3.79 1.22 5.49; Cu -3.80 1.22 5.50; Cu -3.81 1.22 -5.50; Cu 1.26 5.80 -3.34; Cu -1.26 5.80 3.34; Cu 1.26 5.80 3.34; Cu -1.27 5.80 -3.34; Cu -0.01 3.13 6.53; Cu -0.01 3.13 -6.54; Cu 0.00 -6.79 3.35; Cu -0.01 -6.79 -3.35; Cu 3.78 -1.07 6.55; Cu 3.78 -1.07 -6.55; Cu -3.81 -1.07 6.55; Cu -3.81 -1.07 -6.55; Cu 2.51 3.13 6.54; Cu 2.51 3.13 -6.54; Cu -0.02 0.83 7.63; Cu -2.54 3.13 6.54; Cu -0.02 0.83 -7.64; Cu -2.54 3.13 -6.54; Cu -0.01 5.41 5.48; Cu -0.01 5.41 -5.48; Cu 2.51 0.83 7.64; Cu 2.51 0.83 -7.64; Cu -2.54 0.83 7.64; Cu -2.55 0.83 -7.64; Cu 0.00 -8.34 0.00; Cu -0.01 -5.26 6.55; Cu -0.01 -5.26 -6.55; Cu 1.25 -3.36 7.64; Cu 1.25 -3.36 -7.64; Cu -1.28 -3.36 7.64; Cu -1.28 -3.36 -7.64; Cu -0.02 -1.45 8.68; Cu -0.02 -1.45 -8.68; Cu 0.00 7.71 4.40; Cu -0.01 7.71 -4.40; Cu 2.51 -1.45 8.68; Cu 2.51 -1.45 -8.69; Cu -2.55 -1.45 8.68; Cu -2.55 -1.45 -8.69; Cu 1.24 2.74 8.68; Cu 1.24 2.74 -8.68; Cu -1.28 2.74 8.68; Cu -1.28 2.74 -8.68; Cu 1.25 5.02 7.64; Cu 1.25 5.02 -7.64; Cu -1.28 5.02 7.64; Cu -1.28 5.03 -7.64; Cu 1.24 0.45 9.80; Cu 1.24 0.45 -9.80; Cu -1.29 0.45 9.80; Cu -1.29 0.45 -9.80; Cu 1.25 -5.64 8.68; Cu 1.24 -5.64 -8.68; Cu -1.29 -5.64 8.68; Cu -1.29 -5.64 -8.68; Cu -0.02 -3.74 9.80; Cu -0.02 -3.74 -9.81; Cu 3.77 0.45 9.80; Cu 3.77 0.45 -9.81; Cu -3.81 0.45 9.80; Cu -3.82 0.45 -9.81; Cu -0.02 -7.55 7.64; Cu -0.02 -7.55 -7.65; Cu 2.51 -3.74 9.81; Cu 2.51 -3.74 -9.81; Cu -2.55 -3.74 9.80; Cu -2.55 -3.74 -9.81; Cu -0.02 4.64 9.81; Cu -0.02 4.64 -9.81; Cu 1.24 -1.83 10.81; Cu 1.24 -1.83 -10.81; Cu -1.29 -1.83 10.81; Cu -1.29 -1.83 -10.81; Cu -0.03 2.37 10.81; Cu -0.03 2.37 -10.81; Cu -0.02 6.93 8.69; Cu -0.02 6.93 -8.69; Cu 2.50 2.37 10.81; Cu 2.50 2.37 -10.81; Cu -2.55 2.37 10.81; Cu -2.55 2.37 -10.81; Cu 3.77 -1.83 10.81; Cu 3.77 -1.83 -10.81; Cu -3.82 -1.83 10.81; Cu -3.82 -1.83 -10.81; Cu -0.03 0.09 12.00; Cu 2.50 0.09 12.00; Cu -2.55 0.09 12.00; Cu -0.03 -6.02 10.81; Cu -0.03 -6.02 -10.81; Cu 1.24 -4.10 12.00; Cu -1.29 -4.10 12.00; Cu 1.24 4.29 12.00; Cu -1.29 4.29 12.00; Cu -0.03 -8.29 12.00"}, "run_times": ["relaxations with the learned potential PET-MAD, which propose the guest's sites, 3 runs (108 to 176 atoms): 190 to 435 s each on 16 vCPUs (AMD EPYC).", "r²SCAN relaxation, 5 runs (108 to 176 atoms): 95 to 339 s each on 8 vCPUs (AMD EPYC, Intel Xeon).", "r²SCAN single point, with a search for lower electronic states, in the DFT code, 7 runs (108 to 176 atoms): 354 to 2,518 s each on 16 vCPUs (AMD EPYC, Intel Xeon).", "PBEsol stresses of the perfect crystal, for its lattice, in the DFT code (1 atoms): 4 s on 16 vCPUs (AMD EPYC).", "PBEsol single point, with a search for lower electronic states, in the DFT code, 2 runs (108 atoms): 319 to 676 s each on 8 vCPUs (AMD EPYC, Intel Xeon).", "RPBE stresses of the perfect crystal, for its lattice, in the DFT code (1 atoms): 5 s on 16 vCPUs (AMD EPYC).", "RPBE single point, with a search for lower electronic states, in the DFT code, 2 runs (108 atoms): 466 to 721 s each on 8 vCPUs (AMD EPYC, Intel Xeon).", "r²SCAN relaxation, 6 runs (176 atoms): 138 to 411 s each on 16 vCPUs (AMD EPYC, Intel Xeon).", "PBEsol single point, with a search for lower electronic states, in the DFT code, 2 runs (176 atoms): 27 to 32 s each on one H100.", "PBEsol single point, with a search for lower electronic states, in the DFT code (176 atoms): 531 s on 16 vCPUs (AMD EPYC).", "RPBE single point, with a search for lower electronic states, in the DFT code, 2 runs (176 atoms): 26 to 37 s each on one H100.", "RPBE single point, with a search for lower electronic states, in the DFT code (176 atoms): 399 s on 16 vCPUs (AMD EPYC).", "r²SCAN relaxation, 4 runs (176 to 177 atoms): 13 to 17 s each on one H100.", "r²SCAN single point, with a search for lower electronic states, in the DFT code, 2 runs (176 atoms): 77 to 83 s each on one H100.", "PBEsol single point, with a search for lower electronic states, in the DFT code (176 atoms): 33 s on one H200.", "RPBE single point, with a search for lower electronic states, in the DFT code (176 atoms): 33 s on one H200."]}